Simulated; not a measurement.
{"material": "amorphous Si₅₈Sr₃₁Y₁₁ oxide", "family": "silicate, aluminate and oxynitride glasses", "design": {"Al": 0, "Mg": 0, "Sr": 31, "La": 0, "Y": 11, "Sc": 0, "Ta": 0, "Ti": 0, "nitrogen": 0}, "nominal_atomic_percent": {"Si": 22.01, "Sr": 11.77, "Y": 4.17, "O": 62.05}, "method": "One small cell of this glass, which a learned potential quenched from the melt. r²SCAN in the DFT code relaxed the atoms without spin, in a cell whose volume the potential had set, and HSE06 was run on the result. A gap lies between a cell's highest filled and lowest empty levels at Γ, so tail and defect states count. The formation energy is from the elements' crystals and O₂ and N₂ molecules, with no correction. The quench is many orders of magnitude faster than any real melt's, and the glass has no hydrogen or pores, so a deposited film may be denser or lighter. This composition may crystallise or unmix when it is really melted.", "check_against_measurements": "None of these values has been checked against measurements.", "atoms_in_the_cell": {"O": 49, "Si": 18, "Sr": 10, "Y": 2}, "shows_crystalline_order": false, "formation_energy_ev_per_atom": -3.138, "r2scan_gap_ev": 4.011, "hse06_gap_ev": 5.032, "relaxation": {"converged": true, "steps": 11, "energy_change_ev": -0.122, "largest_force_left_ev_per_angstrom": 0.041}, "structure_from_the_learned_potential": {"cubic_cell_side_angstrom": 10.554, "positions_angstrom": {"O": [[7.162, 2.724, 4.763], [9.897, 9.529, 5.162], [2.788, 5.433, 7.052], [4.383, 8.549, 7.296], [0.213, 6.114, 3.439], [9.058, 10.516, 8.235], [6.904, 4.922, 0.929], [6.868, 7.57, 7.102], [4.5, 4.063, 3.879], [1.93, 4.229, 2.949], [7.944, 7.324, 1.269], [8.179, 6.185, 3.795], [1.067, 5.746, 0.964], [7.451, 2.082, 8.257], [9.728, 4.485, 5.193], [6.468, 10.004, 8.272], [0.873, 10.433, 7.161], [0.269, 1.72, 9.056], [1.007, 5.185, 8.965], [2.694, 6.817, 2.773], [1.66, 0.156, 4.633], [9.058, 4.035, 2.722], [9.293, 5.435, 10.427], [9.829, 1.969, 6.569], [6.273, 4.9, 7.177], [8.622, 0.718, 3.689], [3.075, 1.851, 3.17], [7.027, 6.486, 9.409], [3.171, 6.623, 9.478], [3.976, 9.022, 0.611], [5.998, 0.471, 3.589], [6.918, 2.321, 2.217], [8.679, 5.557, 7.523], [10.373, 1.685, 1.148], [4.212, 0.882, 5.458], [7.871, 8.774, 3.457], [1.304, 10.364, 0.03], [4.085, 9.26, 3.977], [6.162, 9.627, 5.72], [4.719, 1.891, 10.08], [7.65, 0.448, 10.376], [2.161, 2.373, 0.193], [10.277, 9.423, 2.556], [5.943, 6.784, 2.967], [1.569, 8.226, 5.841], [0.18, 7.595, 9.697], [3.963, 3.757, 1.337], [3.459, 4.012, 9.18], [2.226, 2.624, 5.512]], "Si": [[3.388, 3.47, 2.873], [1.521, 5.779, 2.51], [2.807, 1.363, 4.768], [5.097, 10.236, 4.695], [0.256, 6.071, 10.145], [2.659, 5.37, 8.66], [7.798, 6.034, 0.209], [0.904, 1.371, 0.018], [7.207, 1.562, 3.611], [10.281, 0.949, 7.711], [9.472, 5.17, 3.764], [3.622, 2.948, 10.442], [7.179, 6.116, 7.781], [9.202, 9.702, 3.688], [5.926, 8.912, 7.183], [7.579, 0.55, 8.755], [7.433, 7.344, 2.881], [0.887, 9.653, 5.703]], "Sr": [[8.45, 2.844, 0.379], [5.509, 0.247, 0.963], [2.237, 9.34, 2.283], [9.562, 9.421, 0.246], [2.687, 8.939, 9.066], [0.06, 2.361, 3.919], [0.315, 6.173, 6.645], [4.475, 6.75, 0.922], [4.314, 3.459, 6.7], [3.757, 7.179, 5.207]], "Y": [[8.206, 3.483, 6.659], [6.563, 4.384, 3.043]]}}, "structure_relaxed_by_dft": {"cubic_cell_side_angstrom": 10.554, "positions_angstrom": {"O": [[7.169, 2.734, 4.718], [9.896, 9.565, 5.161], [2.801, 5.449, 7.071], [4.434, 8.513, 7.253], [0.227, 6.1, 3.429], [8.995, 10.502, 8.17], [6.927, 4.894, 0.917], [6.936, 7.58, 7.097], [4.518, 4.041, 3.859], [1.955, 4.224, 2.946], [7.947, 7.305, 1.256], [8.183, 6.118, 3.753], [1.095, 5.736, 0.96], [7.358, 2.046, 8.136], [9.741, 4.461, 5.162], [6.418, 9.964, 8.33], [0.853, 10.435, 7.197], [0.136, 1.676, 9.11], [1.009, 5.241, 8.961], [2.704, 6.815, 2.77], [1.681, 0.158, 4.693], [9.123, 3.998, 2.678], [9.301, 5.418, 10.421], [9.831, 1.975, 6.574], [6.265, 4.931, 7.134], [8.596, 0.7, 3.654], [3.024, 1.847, 3.232], [7.039, 6.454, 9.396], [3.144, 6.719, 9.479], [4.026, 9.062, 0.66], [5.97, 0.477, 3.581], [6.92, 2.308, 2.19], [8.69, 5.523, 7.518], [10.371, 1.667, 1.216], [4.224, 0.875, 5.479], [7.89, 8.732, 3.467], [1.353, 10.412, 0.056], [4.12, 9.22, 4.035], [6.231, 9.686, 5.746], [4.528, 1.818, 9.936], [7.657, 0.52, 10.325], [2.045, 2.494, 0.153], [10.278, 9.448, 2.551], [5.948, 6.764, 2.956], [1.529, 8.221, 5.87], [0.146, 7.617, 9.778], [3.994, 3.619, 1.345], [3.482, 4.117, 9.24], [2.265, 2.621, 5.628]], "Si": [[3.398, 3.44, 2.878], [1.537, 5.77, 2.508], [2.807, 1.379, 4.846], [5.111, 10.233, 4.722], [0.256, 6.091, 10.165], [2.659, 5.448, 8.68], [7.813, 6.015, 0.198], [0.871, 1.39, 0.04], [7.19, 1.555, 3.591], [10.234, 0.936, 7.715], [9.499, 5.135, 3.727], [3.555, 2.955, 10.411], [7.199, 6.109, 7.758], [9.206, 9.696, 3.684], [5.968, 8.904, 7.166], [7.539, 0.545, 8.708], [7.443, 7.306, 2.866], [0.877, 9.661, 5.74]], "Sr": [[8.492, 2.852, 0.384], [5.507, 0.323, 0.925], [2.274, 9.34, 2.298], [9.568, 9.467, 0.219], [2.806, 9.065, 9.086], [0.086, 2.318, 3.805], [0.315, 6.149, 6.64], [4.491, 6.806, 0.899], [4.319, 3.406, 6.857], [3.724, 7.154, 5.264]], "Y": [[8.197, 3.454, 6.629], [6.555, 4.38, 3.023]]}}, "run_times": ["a learned potential's quench at 7 K/ps in LAMMPS, 4 melts to a run, 4 runs (398 to 403 atoms): 4,663 to 4,808 s each on 4 vCPUs (AMD EPYC).", "a learned potential's quench of 6 small cells in LAMMPS (79 atoms): 264 s on 4 vCPUs (AMD EPYC).", "r²SCAN relaxation, 6 runs (79 atoms): 22 to 67 s each on 16 vCPUs (AMD EPYC, Intel Xeon).", "r²SCAN single point, 6 runs (79 atoms): 6 to 10 s each on 16 vCPUs (AMD EPYC).", "HSE06 single point, 6 runs (79 atoms): 15 to 21 s each on 16 vCPUs (AMD EPYC)."]}